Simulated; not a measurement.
{"series": "The size of Co on a site of B in crystals with a gap, at the charge 0", "what_changes": "the host", "about": "These values are gathered from the members' own records, and the series may have further members that aren't given here. A pair of members is compared in the methods that have both. The methods disagree on it if two put it in opposite orders, each by more than any stated margin, and it's otherwise too close to tell if one is within that margin. Signs are counted likewise. A percentage is null where the mean size is within the margin. Agreement between methods doesn't show that they're right.", "quantities": [{"quantity": "the relaxation volume, in Å³", "methods_and_checks": ["Plane-wave PAW DFT, from supercells' stresses, with each method on its own lattice. Against measurements, and as a share of their mean size, HSE06 missed the volumes of 12 dopants in Si, Ge, GaAs and diamond by 20% on average, the pressure shifts of 16 levels in Si, Ge, GaAs and InP by 19%, and the traceless dipoles of 6 defects in Si and diamond by 26%, with every clear sign right. Most of those levels' shifts are largely the band's own. No other host was checked, and so no oxide or nitride."], "members": [{"member": "zinc-blende BAs", "HSE06": 11.9, "DD-r²SCAN": 11.2, "r²SCAN": 10.4}, {"member": "zinc-blende BN", "HSE06": 8.4, "DD-r²SCAN": 8.5, "r²SCAN": 8.5}], "agreement": {"margin": 0.7, "all methods": {"on_each_member's_sign": {"agree": 2, "disagree": 0}, "on_each_pair's_order": {"agree": 1, "disagree": 0}}, "DD-r²SCAN against HSE06": {"on_each_member's_sign": {"agree": 2, "disagree": 0}, "on_each_pair's_order": {"agree": 1, "disagree": 0}, "mean_difference": -0.3, "mean_absolute_difference_as_percent_of_the_mean_size": 3.9, "mean_absolute_difference_in_changes_between_members_as_percent_of_their_mean_size": 22.9}, "r²SCAN against HSE06": {"on_each_member's_sign": {"agree": 2, "disagree": 0}, "on_each_pair's_order": {"agree": 1, "disagree": 0}, "mean_difference": -0.7, "mean_absolute_difference_as_percent_of_the_mean_size": 7.9, "mean_absolute_difference_in_changes_between_members_as_percent_of_their_mean_size": 45.7}}}]}